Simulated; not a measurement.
{"material": "Pnma MoO₃(100) on Fd-3m MgSc₂S₄(100)", "family": "junctions of semiconductors and insulators", "design": {"substrate": "MgSc2S4", "film": "MoO3", "fit": 1}, "method": "One abrupt interface between two stoichiometric slabs in vacuum, at 0 K, with the film strained to the substrate. Indices are on the axes of each space group's standard setting. Each crystal was relaxed beforehand in r²SCAN+rVV10 in VASP. The learned potential PET-MAD ranked its faces and endings, and with D3 chose the arrangement, and but for magnetic metals and some other magnets set the film's thinning and inner displacements and each slab's far face, which DFT holds as they are. r²SCAN+rVV10 in our DFT code (PAW, 480 eV, dipole correction) relaxed up to 6 Å on each side of the interface, and the same atoms of each slab alone, for up to three pairs of endings. The values are those of the pair with the highest work of separation less the cost of its two cuts, which is the potential's less what the bare slabs gain in DFT. Band edges are those of the unstrained bulk crystals in HSE06, plus any spin–orbit shift from r²SCAN in VASP, lined up by the atoms' potentials in each slab's middle, and followed to the interface along any field there.", "check_against_measurements": {"summary": "The valence offsets were compared with published measurements on 103 pairs, whatever face was measured, and the conduction offsets on 40, many of them derived from measured gaps. They were 0.91 and 0.93 eV off (root mean square). Half of the valence offsets were within 0.38 eV, but 19 missed by over 1 eV, and the worst by 3.9 eV. Sorted afterwards, those with a face that is said to be made neutral by a partly filled plane, or with a warning of a field, did no better than predicting no change, and those with a gap of over 6 eV were about 1.2 eV off. The work and the dipole are unchecked. About a fifth of the library was added after this comparison: most of its magnets, ordered alloys and semimetals, every crystal of over 24 atoms, and those with Pr, Nd or a noble gas.", "properties": {"valence offset": {"bar": "missed, with a mean error in a change of 0.92 eV, against a bar of 0.35 and 1.76 for predicting no change", "least_change_taken_as_resolved": "0.95 eV"}, "conduction offset": {"bar": "missed, with a mean error in a change of 0.70 eV, against a bar of 0.35 and 1.42 for predicting no change", "least_change_taken_as_resolved": "0.95 eV"}}}, "known_limit": "Our DFT code often warns that a k-mesh, which is shifted off Γ, lacks the crystal's symmetry. For 107 bulk crystals with that warning, the HSE06 gaps were within 0.1 eV of VASP's. Its effect on the slabs is untested.", "warnings": ["Nothing tests how far the two crystals would react in time, or whether this interface could be grown. Other faces, endings or oxygen contents can give very different values."], "caution": "Some of these results are doubtful; see the notes after them.", "substrate": {"formula": "MgSc2S4", "space_group": "Fd-3m", "lattice_lengths_A": [10.634, 10.634, 10.634], "face": "(100)", "cells_in_the_ending": 1, "outer_planes_before_relaxing": "ScS₂, Mg at 1.4 Å, Sc₂S₄ at 2.7 Å (the cut goes through a plane of Sc₂S₄, and leaves it partly filled, with ScS₂)", "on_the_relaxed_bare_face": "each element's outermost atom lies at a depth of 0.0 Å for S, 1.3 Å for Sc and 1.5 Å for Mg", "hse06_gap_eV": 2.61, "r2scan_rvv10_gap_without_spin_orbit_coupling_eV": 1.96, "spin_orbit_coupling_included": false, "bare_ionisation_energy_eV": 7.73, "bare_electron_affinity_eV": 5.13}, "film": {"formula": "MoO3", "space_group": "Pnma", "lattice_lengths_A": [13.616, 3.687, 3.901], "face": "(100)", "cells_in_the_ending": 1, "outer_planes_before_relaxing": "O, MoO at 1.8 Å, O at 2.2 Å", "on_the_relaxed_bare_face": "each element's outermost atom lies at a depth of 0.0 Å for O and 1.7 Å for Mo", "note": "The lattice lengths are the unstrained crystal's, and the bare levels the strained film's.", "hse06_gap_eV": 3.2, "r2scan_rvv10_gap_without_spin_orbit_coupling_eV": 2.25, "spin_orbit_coupling_included": true, "bare_ionisation_energy_eV": 9.46, "bare_electron_affinity_eV": 6.25}, "fit": "4 cells of MoO₃(100) on 1 of MgSc₂S₄(100), with [010] along [011], in 56.5 Å² and 145 atoms; the film is strained by +2.0% and −3.6% in the plane and +0.5% along its normal", "values": {"valence_offset_eV": -0.17, "conduction_offset_eV": 0.42, "work_of_separation_J_per_m2": 0.68, "shortest_distance_across_A": 1.99, "interface_dipole_eV": 1.55, "alignment": "straddling (type I), with the lower conduction edge in MgSc₂S₄ and the higher valence edge in MgSc₂S₄"}, "standard_errors": {}, "definitions": {"valence_offset_eV": "The film's valence edge less the substrate's.", "conduction_offset_eV": "The film's conduction edge less the substrate's.", "work_of_separation_J_per_m2": "The energy to part the interface into two relaxed slabs, with the film still strained.", "shortest_distance_across_A": "The shortest distance between an atom of the substrate and one of the film.", "interface_dipole_eV": "How far joining raises the film's levels against the substrate's, from where a common vacuum level puts them."}, "search": ["the learned potential PET-MAD, with D3's dispersion, relaxed 64 placings, and has a work of separation of 0.71 J/m² for this one", "MgSc₂S₄ ends, before relaxing and in one cell of its face, in ScS₂, Mg at 1.4 Å, Sc₂S₄ at 2.7 Å (the cut goes through a plane of Sc₂S₄, and leaves it partly filled, with ScS₂)", "MoO₃ ends, before relaxing and in one cell of its face, in O, MoO at 1.8 Å, O at 2.2 Å"], "other_endings": [], "bonding": "shortest distance across 1.99 Å (O–Sc, the film's atom first); contacts within 1.17 times their covalent radii and 0.7 Å of both atoms' shortest: O–Sc 3.5 per nm² at 1.99–2.01 Å, O–Mg 1.8 per nm² at 2.01 Å", "structure": {"cell_A": [[7.52, 0.0, 0.0], [0.0, 7.52, 0.0], [0.0, 0.0, 53.76]], "symbols": "S Sc S Mg S S Sc Sc S S Mg S S Sc Sc S S Mg S S Sc Sc S S Mg S S Sc Sc S S Mg S S Sc Sc S S Mg S S Sc Sc S S Mg S Sc S O Mo O O O O Mo O O Mo O O O O Mo O O Mo O O O O Mo O O Mo O O O O Mo O O Mo O O O O Mo O O Mo O O O O Mo O O Mo O O O O Mo O O Mo O O O O Mo O O Mo O O O O Mo O O Mo O O O O Mo O O Mo O O O O Mo O O Mo O O O O Mo O", "substrate_atoms": 49, "positions_from_the_learned_potential_A": [[5.63, 0.38, 6.82], [3.73, 0.36, 8.11], [1.78, 1.71, 7.55], [7.42, 0.27, 8.33], [3.67, 5.58, 9.49], [3.92, 1.96, 10.06], [1.82, 3.39, 9.59], [5.59, 3.92, 10.06], [7.28, 2.04, 10.06], [0.04, 5.49, 9.74], [3.81, 7.32, 11.31], [5.8, 3.9, 12.51], [1.83, 3.77, 12.28], [0.12, 5.68, 12.43], [0.02, 1.95, 12.53], [1.79, 0.05, 12.58], [5.83, 7.51, 12.6], [3.76, 3.76, 13.82], [-0.0, 1.77, 15.07], [-0.0, 5.75, 15.07], [5.64, -0.0, 15.15], [1.88, -0.0, 15.15], [3.76, 5.75, 15.23], [3.76, 1.77, 15.23], [-0.0, 3.76, 16.48], [1.99, -0.0, 17.73], [5.53, -0.0, 17.73], [3.76, 1.88, 17.81], [3.76, 5.64, 17.81], [5.53, 3.76, 17.89], [1.99, 3.76, 17.89], [0.0, 0.0, 19.14], [3.73, 5.57, 20.4], [3.79, 2.05, 20.36], [1.87, 3.76, 20.4], [5.62, 3.9, 20.49], [7.41, 2.04, 20.44], [0.05, 5.59, 20.71], [3.57, 0.09, 21.76], [5.88, 3.9, 23.2], [1.9, 3.36, 22.86], [0.47, 5.35, 23.34], [7.38, 1.89, 22.88], [1.6, 0.09, 23.27], [5.54, 0.07, 23.23], [3.86, 3.46, 24.71], [2.01, 5.0, 25.36], [2.55, 7.27, 25.66], [4.75, 1.06, 24.91], [2.41, 7.16, 46.94], [2.41, 7.24, 45.28], [2.45, 1.48, 44.99], [0.56, 7.06, 44.78], [2.44, 3.32, 42.85], [0.56, 1.39, 42.67], [0.56, 3.13, 42.36], [0.56, 3.22, 40.7], [2.45, 1.34, 40.11], [2.45, 1.25, 38.44], [2.37, 3.27, 38.15], [0.52, 1.45, 37.94], [2.42, 1.46, 36.03], [0.58, 7.16, 35.82], [0.48, 1.65, 35.54], [0.47, 1.57, 33.87], [2.36, 7.2, 33.26], [2.37, 7.25, 31.59], [2.34, 1.51, 31.28], [0.49, 7.07, 30.99], [2.36, 3.36, 28.96], [0.48, 1.46, 29.03], [0.35, 3.22, 28.55], [0.3, 3.01, 26.88], [2.41, 3.4, 46.94], [2.41, 3.48, 45.28], [2.45, 5.24, 44.99], [0.56, 3.3, 44.78], [2.44, 7.08, 42.85], [0.56, 5.14, 42.67], [0.56, 6.89, 42.36], [0.56, 6.98, 40.7], [2.45, 5.1, 40.11], [2.45, 5.01, 38.44], [2.37, 7.03, 38.15], [0.52, 5.21, 37.94], [2.42, 5.22, 36.03], [0.58, 3.4, 35.82], [0.48, 5.41, 35.54], [0.47, 5.33, 33.87], [2.36, 3.44, 33.26], [2.34, 3.5, 31.6], [2.42, 5.29, 31.29], [0.49, 3.43, 31.05], [2.38, 7.1, 29.26], [0.51, 5.26, 28.57], [0.66, 7.07, 28.65], [0.99, 7.47, 26.95], [6.17, 7.16, 46.94], [6.17, 7.24, 45.28], [6.21, 1.48, 44.99], [4.32, 7.06, 44.78], [6.2, 3.32, 42.85], [4.32, 1.39, 42.67], [4.32, 3.13, 42.36], [4.32, 3.22, 40.7], [6.21, 1.34, 40.11], [6.21, 1.25, 38.44], [6.13, 3.27, 38.15], [4.28, 1.45, 37.94], [6.18, 1.46, 36.03], [4.34, 7.16, 35.82], [4.24, 1.65, 35.54], [4.23, 1.57, 33.87], [6.12, 7.2, 33.26], [6.18, 7.26, 31.62], [6.17, 1.51, 31.27], [4.29, 7.16, 30.91], [6.09, 3.38, 29.04], [4.27, 1.45, 28.82], [4.14, 3.19, 28.52], [4.21, 3.28, 26.78], [6.17, 3.4, 46.94], [6.17, 3.48, 45.28], [6.21, 5.24, 44.99], [4.32, 3.3, 44.78], [6.2, 7.08, 42.85], [4.32, 5.14, 42.67], [4.32, 6.89, 42.36], [4.32, 6.98, 40.7], [6.21, 5.1, 40.11], [6.21, 5.01, 38.44], [6.13, 7.03, 38.15], [4.28, 5.21, 37.94], [6.18, 5.22, 36.03], [4.34, 3.4, 35.82], [4.24, 5.41, 35.54], [4.23, 5.33, 33.87], [6.12, 3.44, 33.26], [6.09, 3.5, 31.6], [6.1, 5.29, 31.27], [4.24, 3.33, 31.07], [6.18, 7.1, 28.87], [4.28, 5.15, 28.93], [4.37, 6.91, 28.82], [3.9, 7.01, 27.12]], "relaxed_positions_A": [[5.63, 0.38, 6.82], [3.73, 0.36, 8.11], [1.78, 1.71, 7.55], [7.42, 0.27, 8.33], [3.67, 5.58, 9.49], [3.92, 1.96, 10.06], [1.82, 3.39, 9.59], [5.59, 3.92, 10.06], [7.28, 2.04, 10.06], [0.04, 5.49, 9.74], [3.81, 7.32, 11.31], [5.8, 3.9, 12.51], [1.83, 3.77, 12.28], [0.12, 5.68, 12.43], [0.02, 1.95, 12.53], [1.79, 0.05, 12.58], [5.83, 7.51, 12.6], [3.76, 3.76, 13.82], [0.0, 1.77, 15.07], [0.0, 5.75, 15.07], [5.64, 0.0, 15.15], [1.88, 0.0, 15.15], [3.76, 5.75, 15.23], [3.76, 1.77, 15.23], [0.0, 3.76, 16.48], [1.99, 0.0, 17.73], [5.53, 0.0, 17.73], [3.76, 1.88, 17.81], [3.76, 5.64, 17.81], [5.53, 3.76, 17.89], [1.99, 3.76, 17.89], [0.0, 0.0, 19.14], [3.72, 5.58, 20.4], [3.79, 2.05, 20.35], [1.85, 3.75, 20.42], [5.62, 3.9, 20.52], [7.4, 2.03, 20.46], [0.06, 5.59, 20.71], [3.56, 0.1, 21.77], [5.89, 3.92, 23.19], [1.9, 3.34, 22.86], [0.51, 5.35, 23.36], [7.37, 1.88, 22.94], [1.63, 0.1, 23.29], [5.55, 0.06, 23.21], [3.96, 3.48, 24.85], [2.04, 4.98, 25.32], [2.59, 7.25, 25.7], [4.87, 1.07, 24.92], [2.52, 6.97, 46.81], [2.52, 7.05, 45.15], [2.57, 1.29, 44.86], [0.67, 6.87, 44.65], [2.55, 3.13, 42.72], [0.67, 1.2, 42.53], [0.67, 2.94, 42.23], [0.67, 3.03, 40.56], [2.56, 1.15, 39.98], [2.56, 1.06, 38.31], [2.48, 3.08, 38.02], [0.64, 1.26, 37.81], [2.53, 1.27, 35.9], [0.69, 6.97, 35.69], [0.59, 1.46, 35.41], [0.58, 1.38, 33.74], [2.47, 7.02, 33.13], [2.45, 7.06, 31.46], [2.41, 1.35, 31.18], [0.58, 6.89, 30.9], [2.48, 3.23, 29.01], [0.59, 1.34, 28.99], [0.58, 3.24, 28.53], [0.57, 2.89, 26.88], [2.52, 3.21, 46.81], [2.52, 3.29, 45.15], [2.57, 5.05, 44.86], [0.67, 3.11, 44.65], [2.55, 6.89, 42.72], [0.67, 4.96, 42.53], [0.67, 6.7, 42.23], [0.67, 6.79, 40.56], [2.56, 4.91, 39.98], [2.56, 4.82, 38.31], [2.48, 6.84, 38.02], [0.64, 5.02, 37.81], [2.53, 5.03, 35.9], [0.69, 3.21, 35.69], [0.59, 5.22, 35.41], [0.58, 5.14, 33.74], [2.47, 3.26, 33.13], [2.47, 3.31, 31.46], [2.56, 5.12, 31.2], [0.6, 3.3, 30.93], [2.47, 6.94, 29.17], [0.6, 5.13, 28.49], [0.66, 7.07, 28.62], [0.98, 7.38, 26.89], [6.28, 6.97, 46.81], [6.28, 7.05, 45.15], [6.32, 1.29, 44.86], [4.43, 6.87, 44.65], [6.31, 3.13, 42.72], [4.43, 1.2, 42.53], [4.43, 2.94, 42.23], [4.43, 3.03, 40.56], [6.32, 1.15, 39.98], [6.32, 1.06, 38.31], [6.24, 3.08, 38.02], [4.4, 1.26, 37.81], [6.29, 1.27, 35.9], [4.45, 6.97, 35.69], [4.35, 1.46, 35.41], [4.34, 1.38, 33.74], [6.23, 7.02, 33.13], [6.25, 7.06, 31.47], [6.3, 1.35, 31.18], [4.37, 7.04, 30.85], [6.22, 3.21, 29.02], [4.36, 1.31, 28.69], [4.35, 3.12, 28.57], [4.33, 3.28, 26.82], [6.28, 3.21, 46.81], [6.28, 3.29, 45.15], [6.32, 5.05, 44.86], [4.43, 3.11, 44.65], [6.31, 6.89, 42.72], [4.43, 4.96, 42.53], [4.43, 6.7, 42.23], [4.43, 6.79, 40.56], [6.32, 4.91, 39.98], [6.32, 4.82, 38.31], [6.24, 6.84, 38.02], [4.4, 5.02, 37.81], [6.29, 5.03, 35.9], [4.45, 3.21, 35.69], [4.35, 5.22, 35.41], [4.34, 5.14, 33.74], [6.23, 3.26, 33.13], [6.23, 3.31, 31.46], [6.16, 5.13, 31.18], [4.35, 3.14, 30.88], [6.27, 6.97, 28.95], [4.4, 5.05, 28.88], [4.39, 6.85, 28.74], [4.03, 6.84, 27.01]], "largest_force_eV_per_A": 0.122}, "notes_on_the_results": {"warnings": ["MgSc₂S₄'s bare levels, and so the dipole, are those of its partly filled plane, and may be far from a real surface's. So may the line-up, where the crystals hardly bond.", "The slab of MoO₃ carries a field, by which its levels are put 0.16 eV lower at the interface than in its middle. The values are less sure for that.", "The joined cell has next to no gap in r²SCAN, so the offsets depend on how the states there are filled.", "The joined cell has rearranged, moving an atom of S in MgSc₂S₄ by 2.2 Å, and another search could end elsewhere.", "Alone, the slab of MgSc₂S₄ has rearranged, moving an atom of S by 2.0 Å, much as in the joined cell. Its bare levels are that slab's, and the work is measured against it."]}, "run_times": ["structure search with the learned potential PET-MAD and D3 (145 atoms): 605 s on 16 vCPUs (AMD EPYC).", "r²SCAN+rVV10 potentials and edges of a bulk crystal in our DFT code, 2 runs (14 to 16 atoms): 6 to 10 s each on 16 vCPUs (AMD EPYC).", "HSE06 band edges of a bulk crystal in our DFT code, 2 runs (14 to 16 atoms): 12 to 13 s each on 16 vCPUs (AMD EPYC, Intel Xeon).", "r²SCAN+rVV10 relaxation of a slab in our DFT code, 4 runs (49 to 145 atoms): 39 to 701 s each on 16 vCPUs (AMD EPYC, Intel Xeon).", "r²SCAN+rVV10 single point of a slab in our DFT code, 3 runs (49 to 145 atoms): 24 to 195 s each on 16 vCPUs (AMD EPYC)."]}